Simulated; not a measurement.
{"reaction": "PtCl2(CO)2 + HI → PtClI(CO)2 + HCl", "what": "Protolysis in the gas: the I of HI takes the place of Cl on Pt, and that leaves with its H.", "about": "One reaction of two uncharged molecules in the gas. The first is a precursor for atomic layer or chemical vapour deposition, a fragment of one or the product of its earlier exchanges, and the other a co-reactant, etchant, by-product or radical that it may meet. Such reactions run where doses overlap, and are only analogues of those on a surface. The reaction was listed by rule, so the same pair may react faster in another way, and its molecules may never have been made. Each is taken as a monomer, though some, such as BH3 and many of Al's, dimerise. Formulas show which atoms are joined, and no multiple bonds.", "method": {"program": "PySCF 2.15.1, in Gaussian basis sets with density fitting. Elements beyond Kr have scalar-relativistic core potentials, and lighter ones no relativity.", "search": "The learned potential OrbMol-v2 searched each molecule's shapes, conformers and spins. It sought the path from random guesses with the bonds half made, and by drawing the free molecules together, and followed each saddle down on both sides. Isomers of one complex are taken to interconvert freely.", "structures": "The lowest few forms of each molecule and the lowest path's saddles were relaxed in ωB97X-D3(BJ), in def2-TZVP with def2-SVP on C and H. So were that path's intermediates, and the reactants' complex and the deepest one where the potential binds them by over 34 kJ/mol, in one whole spin. That functional also gave the harmonic vibrations (by finite differences), the dipoles, the Mayer bond orders and the Hirshfeld charges, whose free atoms are spherical, spin-restricted Hartree–Fock ones.", "energies": "Single points on those structures in def2-TZVPD, with no counterpoise correction. ωB97M-V is the main method, and each molecule has the spin that is lowest in it. Open shells are unrestricted, and so is a singlet saddle, pair's complex or molecule with a partly filled d shell, where ωB97X-D3(BJ) finds that lower. Those states were tested for stability only in that functional, from which the others start. The d⁰ molecules of Cr, Ru and Os were tested too, unless a doubt says otherwise, but are taken as open shells only where all four functionals prefer that by 8 kJ/mol or more, since exact exchange favours it. Other singlet molecules are restricted and untested. r²SCAN has no exact exchange, and usually puts barriers too low. Spin–orbit coupling is left out, but for the levels of free O, OH and halogen atoms, which are from separate first-order PBE0 runs in our DFT code.", "CCSD(T)": "On restricted Hartree–Fock orbitals with a frozen core, in def2-TZVPP, plus MP2's change on going to def2-QZVPP. It isn't extrapolated to a complete basis. Transition metals' outer s and p shells, and the d shells of Ga to Br and In to I, are correlated in these valence bases with no counterpoise correction, which overbinds their saddles and complexes (by up to 26 kJ/mol, or 39%, in a few tests in MP2).", "thermal_terms": "Ideal gases at 1 bar, of rigid rotors with unscaled harmonic vibrations, each in one conformer. The entropy of modes under about 100 cm⁻¹ is damped by Grimme's formula. All the methods share these terms.", "rates": "Transition-state theory from the free reactants over each saddle, with Eckart's tunnelling. That is in series with their meeting, as hard spheres 5 Å across, and with the products' parting, by detailed balance with such a meeting (or for a single product, with its falling apart at kT/h). They're forward rates, in the limit of high pressure, with any complex in a steady state. An error of 10 kJ/mol changes one eightfold at 300 °C. The shared entropies' error can be tenfold too, and isn't in the spread."}, "known_errors": ["Against measurements on small molecules, ωB97M-V missed three of our five marks. Its reaction enthalpies are off by 7 kJ/mol on average (8%) in 27 cases with no transition metal, which passed, and by 20 (24%) in 14 with one, which missed. Its 16 rates of abstraction are off threefold on average, which passed. Its 12 other rates are off twentyfold, and their changes between like cases by 106%, which missed. The worst are its only two of transition metals: Ti(NMe2)4 with NH3 is ten million times too slow, for no known reason, and Fe(CO)4 with H2, which changes spin, 20,000 times too fast. Its 20 activation energies are off by 7 kJ/mol (42%), which missed. In that order CCSD(T), which lacks that Ti case, is off by 6%, 16%, elevenfold, eightfold and 21%. Four more cases have no calculated rate. Nearly all the rates are of silanes and germanes, and none is of Mo, W, Ru, Rh or Ir, nor of an exchange between centres, a silylation, an addition to an oxo or a transfer of O.", "In 47 random cases with a rate, most of them small, a separate search from other random starts gave one over ten times higher in 1 (2%), by 300,000 times, and over ten times lower in 2.", "DFT refines only the potential's lowest saddle for a stage, unless that fails. "], "molecules": {"PtCl2(CO)2": {"spin": "singlet", "reacting_bonds": ["Pt–Cl 2.28 Å, order 0.81"], "charges_e": ["Pt +0.33"], "dipole_D": 5.68, "symmetry_number": 2}, "HI": {"spin": "singlet", "reacting_bonds": ["H–I 1.61 Å, order 0.99"], "dipole_D": 0.51, "symmetry_number": 1}, "PtClI(CO)2": {"spin": "singlet", "reacting_bonds": ["Pt–I 2.57 Å, order 0.82"], "charges_e": ["Pt +0.28"], "dipole_D": 4.95, "symmetry_number": 1}, "HCl": {"spin": "singlet", "reacting_bonds": ["H–Cl 1.28 Å, order 0.99"], "dipole_D": 1.26, "symmetry_number": 1}}, "reaction_enthalpy_at_298_K_kJ_mol": {"ωB97M-V": -37.0, "PW6B95-D3(BJ)": -39.6, "PBE0-D3(BJ)": -39.6, "r²SCAN-D4": -33.3, "CCSD(T)": -43.0, "range": "9.7 kJ/mol, 25% of their mean size", "signs": "agree"}, "of_which_zero_point_kJ_mol": 1.5, "reaction_entropy_at_298_K_J_mol_K": 2.8, "ωB97M-V_reaction_free_energy_at_1_bar_kJ_mol": {"100 °C": -37.9, "200 °C": -37.9, "300 °C": -37.9, "400 °C": -37.9}, "paths": [{"whole_spin": "singlet", "tries": 192, "path": "The lowest found. A lower one may exist.", "stages": [{"saddle_between": "the reactants' complex and the products' complex, by descents in DFT", "imaginary_mode_cm-1": "739i", "enthalpy_over_the_free_reactants_at_298_K_kJ_mol": {"ωB97M-V": 57.2, "PW6B95-D3(BJ)": 48.8, "PBE0-D3(BJ)": 36.8, "r²SCAN-D4": 34.8, "CCSD(T)": 51.9, "range": "22.4 kJ/mol, 49% of their mean size", "signs": "agree"}, "of_which_zero_point_kJ_mol": -3.2, "entropy_at_298_K_J_mol_K": -139.7, "parting": ["Pt–Cl 2.48 Å, order 0.50", "H–I 1.91 Å, order 0.47"], "forming": ["Pt–I 2.93 Å, order 0.35", "H–Cl 1.53 Å, order 0.47"], "charge_on_the_first_reactants_atoms_e": 0.15, "structure_Å": "Pt 0.00 0.00 0.00; C 0.30 0.54 -1.77; O 0.49 0.90 -2.83; C -1.37 -1.29 -0.38; O -2.17 -2.05 -0.58; Cl 1.64 1.51 0.51; Cl 0.45 -1.22 2.12; I -1.93 1.07 1.93; H -0.67 -0.26 2.51"}]}], "rates": {"°C": [100, 200, 300, 400], "log10_rate_constant_cm3_per_molecule_and_s": {"ωB97M-V": [-21.6, -19.8, -18.7, -17.8], "PW6B95-D3(BJ)": [-20.4, -18.9, -17.9, -17.1], "PBE0-D3(BJ)": [-18.8, -17.6, -16.8, -16.2], "r²SCAN-D4": [-18.5, -17.4, -16.6, -16.1], "CCSD(T)": [-20.9, -19.3, -18.2, -17.4], "range": [3.1, 2.4, 2.1, 1.7]}, "ωB97M-V_log10_chance_per_collision": [-12.0, -10.3, -9.1, -8.3], "ωB97M-V_limited_at_300_°C_by": "a saddle", "ωB97M-V_tunnelling_factor_at_the_highest_saddle": [1.4, 1.3, 1.2, 1.1]}, "run_times": ["search over shapes, conformers and spins, with the learned potential OrbMol-v2, 4 runs (2 to 7 atoms): 7 to 26 s each on 4 vCPUs (AMD EPYC, Intel Xeon).", "ωB97X-D3(BJ) relaxations and vibrations, and single points in four functionals, in PySCF, 2 runs (7 atoms): 2,332 to 2,430 s each on 16 vCPUs (AMD EPYC, Intel Xeon).", "ωB97X-D3(BJ) relaxations and vibrations, and single points in four functionals, in PySCF, 2 runs (2 atoms): 8 to 11 s each on 4 vCPUs (AMD EPYC).", "search for a reaction's path, with the learned potential OrbMol-v2, 2 runs (9 atoms): 161 to 410 s each on 16 vCPUs (AMD EPYC).", "ωB97X-D3(BJ) saddle search and vibrations, and single points in four functionals, in PySCF (9 atoms): 1,555 s on 8 vCPUs (AMD EPYC).", "CCSD(T) in a triple-zeta basis, and MP2 in that and a quadruple-zeta one, in PySCF, 3 runs (7 to 9 atoms): 822 to 2,491 s each on 16 vCPUs (AMD EPYC).", "CCSD(T) in a triple-zeta basis, and MP2 in that and a quadruple-zeta one, in PySCF, 2 runs (2 atoms): 4 to 5 s each on 4 vCPUs (AMD EPYC)."]}